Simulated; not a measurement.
{"series": "Thermal ALD from Ru(EtCp)2 and Al(CH3)3 and then H2", "what_changes": "the film or its face", "about": "These values are gathered from the members' own records, and the series may have further members that aren't given here. A pair of members is compared in the methods that have both. The methods disagree on it if two put it in opposite orders, each by more than any stated margin, and it's otherwise too close to tell if one is within that margin. Signs are counted likewise. A percentage is null where the mean size is within the margin. Agreement between methods doesn't show that they're right.", "quantities": [{"quantity": "the width of the film's window of self-limited growth up to 400 °C, in K (25 for each temperature in it)", "methods_and_checks": ["Our own mean-field simulations of thermal ALD on one face of the film, every 25 °C from 50 to 650 °C, with rate constants from plane-wave DFT: rev-vdW-DF2's structures and vibrations, and each functional's single points. Doses are 10 Pa of the precursor for 2 s and 100 Pa of each co-reactant for 10 s. optB88-vdW is close kin to rev-vdW-DF2, and RPBE has no dispersion, which can give a molecule a false barrier to landing. The model has only the film's own surface and buries free carbon only where a quantity says so, so it can miss the decomposition that ends a real window. It assumes that by-products never return, so that an uphill cycle can run, that a dose of Si or B limits itself, and that just one layer of a compound film can react in a cycle, and mixes freely. It also assumes that H and a co-reactant's own species don't crowd the precursor's, though in DFT's layers they do. Many windows rest on that, so a note gives rev-vdW-DF2's value with shared crowding where it differs. Each cycle has its own list of steps, whose choice can change a carbon-bearing precursor's growth hundreds of times, and decide whether there is any. A full layer can jam, since a step's products need their whole size in it, which can give a false lack of growth. Growth can be very sensitive to those sizes: making one residue 7% smaller cut one cycle's a hundredfold, and giving fragments that differ only in H their own sizes, in place of one, moved some onsets by over 200 K, in several functionals alike. Growth counts as the film's where it's near its composition, the precursor doesn't go on depositing with its residues, and no one foreign solid stays favoured, with over one atom a nm² of its foreign elements on the face, through all the doses (in unlimited growth, the precursor's) of the last cycle, or of most of the last ones where they swing. One usually is after some dose, so a real film may be impure. Growth doesn't count as self-limited where a longer dose of the precursor, or of a co-reactant with Al or Zn, was found to raise the deposit steeply, to several layers. All four functionals put every checked deposition from a halide, a carbonyl or RuO4 too far uphill, by about half of its enthalpy's mean size, so a lack of growth, or etching, may be false even where they agree. This model missed our pass mark against published processes (70% of each outcome right, and temperatures within 50 K, better than guessing their median and 75% in order). So did an earlier version, whose cases guided its changes. It ran at its own doses, on flat faces, and is fitted to no case, but wasn't built blind to any. Growth counted, self-limited or not, at any temperature that the paper tried, unless one foreign solid stayed favoured. The figures are rev-vdW-DF2's. Its new cases are too few for a pass. Of 6 processes that grew the metal, it grew it in 3, but all of those are just old cases with one more dose. In 6 that grew an oxide or a nitride, it grew no metal, but nothing else either. For 7 precursors, its temperatures of decomposition were a mean 219 K from the published ones (42% of the absolute temperature; +162 K with its sign), or 120 K (23%; +40 K) if their carbon can become graphite, against 85 K for guessing their median. Many of the published ones are only upper bounds, and one is disputed. On the old cases, which are no test of the changes, it grew the metal in 19 of the 24 that did (RPBE in 4, and rev-vdW-DF2 in 2 if every adsorbate crowds every other), and wrongly in 3 of the 11 that didn't. It was off by 78 K (16%; +58 K) in 18 lowest reported temperatures of growth, against 47 K for guessing, and by 267 K (50%; +255 K) in 8 of decomposition, or 126 K (24%; +37 K) with graphite, against 86 K. Temperatures outside 50 to 650 °C count as those ends, and without graphite 9 of the 15 precursors didn't decompose below 650 °C. Most of the processes that grew the metal burn the ligands of Ru, Rh or Ir, and none confirms the model's growth from a chloride, or of a silicide or an aluminide. The model also missed our pass mark on published processes for Co, Cu, Ni, Pt, W and four nitrides, with no silicide or aluminide among them. They were listed beforehand, but the model was then changed after runs on closely related cycles, and a few weren't calculated. In rev-vdW-DF2 it grew the metal in 13 of 15 that did (7 if every adsorbate crowds every other, and 4 in RPBE), though two of those were only a Cu precursor's own decomposition. The count stayed at 13 until more of nitrogen's steps were added, which made it 14, but that came after these results had been seen, so the gain is no test. It grew the metal in just 2 of 12 more that had been set aside as poorer tests. It grew a conducting nitride in 2 of 10 that did, and only from 450 °C. Of 28 that gave an oxide, another nitride or nothing, it wrongly grew the conductor in 11 (4 with that crowding), and nothing in 14. With O₂ or O₃ as the only co-reactant, all 12 processes of Co, Cu, Ni and W really gave oxides, but it gave the metal in 7. It was off by a mean 122 K (23% of the absolute temperature; +89 K with its sign) in 11 lowest reported temperatures of growth, most of all on the nitrides, against 79 K for guessing their median. In 11 temperatures of decomposition, many only bounds and none on Cu or Ni, it was off by 264 K (51%; +264 K), or 135 K (26%; +84 K) with graphite, against 66 K. Those figures count as 650 °C the 2 that didn't grow below that, and the 7 that didn't decompose (1 with graphite)."], "members": [{"member": "RuAl(100)", "note": "Its outcome depends on steps whose tops weren't found. The precursor's carbon has no sink in the model's main runs, so any that stays shuts the face, and limits the growth by assumption. A lack of deposition by the precursor alone, or a window's upper end, is therefore no sign that it's stable. In the other limit, if its carbon can also become graphite with no barrier, which may be too easy, the precursor alone still stops up to 650 °C in rev-vdW-DF2. Other residues, or fragments that don't reach bare C, can still shut the face, so that is no sign of stability either.", "rev-vdW-DF2": 0.0, "r²SCAN+rVV10": 0.0, "optB88-vdW": 0.0, "RPBE": 0.0}, {"member": "RuAl(110)", "note": "The precursor's carbon has no sink in the model's main runs, so any that stays shuts the face, and limits the growth by assumption. A lack of deposition by the precursor alone, or a window's upper end, is therefore no sign that it's stable. In the other limit, if its carbon can also become graphite with no barrier, which may be too easy, the precursor alone first goes on depositing at 225 °C in rev-vdW-DF2. Only bare C atoms and chains become graphite, so any other fragments can jam the face, and delay that by over 100 K.", "rev-vdW-DF2": 0.0, "r²SCAN+rVV10": 0.0, "optB88-vdW": 0.0, "RPBE": 0.0}], "agreement": {"margin": 25.0, "all methods but RPBE": {"on_each_member's_sign": {"agree": 0, "disagree": 0, "too_close_to_tell": 2}, "on_each_pair's_order": {"agree": 0, "disagree": 0, "too_close_to_tell": 1}}, "all methods": {"on_each_member's_sign": {"agree": 0, "disagree": 0, "too_close_to_tell": 2}, "on_each_pair's_order": {"agree": 0, "disagree": 0, "too_close_to_tell": 1}}, "r²SCAN+rVV10 against rev-vdW-DF2": {"on_each_member's_sign": {"agree": 0, "disagree": 0, "too_close_to_tell": 2}, "on_each_pair's_order": {"agree": 0, "disagree": 0, "too_close_to_tell": 1}, "mean_difference": 0.0, "mean_absolute_difference_as_percent_of_the_mean_size": null, "mean_absolute_difference_in_changes_between_members_as_percent_of_their_mean_size": null}, "optB88-vdW against rev-vdW-DF2": {"on_each_member's_sign": {"agree": 0, "disagree": 0, "too_close_to_tell": 2}, "on_each_pair's_order": {"agree": 0, "disagree": 0, "too_close_to_tell": 1}, "mean_difference": 0.0, "mean_absolute_difference_as_percent_of_the_mean_size": null, "mean_absolute_difference_in_changes_between_members_as_percent_of_their_mean_size": null}, "RPBE against rev-vdW-DF2": {"on_each_member's_sign": {"agree": 0, "disagree": 0, "too_close_to_tell": 2}, "on_each_pair's_order": {"agree": 0, "disagree": 0, "too_close_to_tell": 1}, "mean_difference": 0.0, "mean_absolute_difference_as_percent_of_the_mean_size": null, "mean_absolute_difference_in_changes_between_members_as_percent_of_their_mean_size": null}}}]}